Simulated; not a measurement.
{"series": "Ordered monolayers: R = phenyl; bare Ag(111); 3.97 molecules per nm²", "what_changes": "the head", "about": "These values are gathered from the members' own records, and the series may have further members that aren't given here. A pair of members is compared in the methods that have both. The methods disagree on it if two put it in opposite orders, each by more than any stated margin, and it's otherwise too close to tell if one is within that margin. Signs are counted likewise. A percentage is null where the mean size is within the margin. Agreement between methods doesn't show that they're right.", "quantities": [{"quantity": "the energy of the equation, per molecule, in eV", "methods_and_checks": ["Plane-wave PAW DFT in VASP 6.6.1, at 0 K with no vibrations. rev-vdW-DF2 relaxed the structures, and r²SCAN+rVV10, optB88-vdW and BEEF-vdW are single points on those. These calculations missed our marks against measured monolayers, as their changes of work function are off by 69 to 87%, mostly too negative, and their energies are unchecked. A second, harder search of 55 random layers found a packing over 0.1 eV lower for 3 of them, by up to 0.3 eV (16%). It moved their changes of work function, which depend strongly on the packing, by about 0.14 eV (12%) on average, and by up to 1.6 eV."], "members": [{"member": "R–COOH → RCOO* + ½ H₂", "rev-vdW-DF2": -0.57, "r²SCAN+rVV10": -0.81, "optB88-vdW": -0.8, "BEEF-vdW": -0.32}, {"member": "R–C≡CH → RCC* + ½ H₂", "rev-vdW-DF2": -0.41, "r²SCAN+rVV10": -0.59, "optB88-vdW": -0.53, "BEEF-vdW": 0.02}, {"member": "R–OH → RO* + ½ H₂", "rev-vdW-DF2": -0.17, "r²SCAN+rVV10": -0.38, "optB88-vdW": -0.37, "BEEF-vdW": 0.15}, {"member": "R–PO(OH)₂ → RPO₃* + H₂", "note": "This layer is overcrowded: in rev-vdW-DF2 that of 3.47 per nm², at -0.21 eV a molecule, is lower even per area.", "rev-vdW-DF2": 0.0, "r²SCAN+rVV10": -0.38, "optB88-vdW": -0.29, "BEEF-vdW": 0.4}, {"member": "R–PO(OH)₂ → RPO₃H* + ½ H₂", "rev-vdW-DF2": -1.42, "r²SCAN+rVV10": -1.71, "optB88-vdW": -1.7, "BEEF-vdW": -0.98}, {"member": "R–SH → RS* + ½ H₂", "rev-vdW-DF2": -0.98, "r²SCAN+rVV10": -1.18, "optB88-vdW": -1.12, "BEEF-vdW": -0.52}, {"member": "R–SO₃H → RSO₃* + ½ H₂", "rev-vdW-DF2": -1.11, "r²SCAN+rVV10": -1.44, "optB88-vdW": -1.38, "BEEF-vdW": -0.82}], "agreement": {"margin": 0.1, "all methods": {"on_each_member's_sign": {"agree": 4, "disagree": 2, "too_close_to_tell": 1}, "on_each_pair's_order": {"agree": 20, "disagree": 0, "too_close_to_tell": 1}}, "r²SCAN+rVV10 against rev-vdW-DF2": {"on_each_member's_sign": {"agree": 6, "disagree": 0, "too_close_to_tell": 1}, "on_each_pair's_order": {"agree": 20, "disagree": 0, "too_close_to_tell": 1}, "mean_difference": -0.261, "mean_absolute_difference_as_percent_of_the_mean_size": 39.3, "mean_absolute_difference_in_changes_between_members_as_percent_of_their_mean_size": 14.0}, "optB88-vdW against rev-vdW-DF2": {"on_each_member's_sign": {"agree": 6, "disagree": 0, "too_close_to_tell": 1}, "on_each_pair's_order": {"agree": 20, "disagree": 0, "too_close_to_tell": 1}, "mean_difference": -0.219, "mean_absolute_difference_as_percent_of_the_mean_size": 32.8, "mean_absolute_difference_in_changes_between_members_as_percent_of_their_mean_size": 12.8}, "BEEF-vdW against rev-vdW-DF2": {"on_each_member's_sign": {"agree": 4, "disagree": 1, "too_close_to_tell": 2}, "on_each_pair's_order": {"agree": 21, "disagree": 0}, "mean_difference": 0.37, "mean_absolute_difference_as_percent_of_the_mean_size": 55.6, "mean_absolute_difference_in_changes_between_members_as_percent_of_their_mean_size": 15.5}}}, {"quantity": "the change of work function, in eV", "methods_and_checks": ["Plane-wave PAW DFT in VASP 6.6.1, at 0 K with no vibrations. rev-vdW-DF2 relaxed the structures, and r²SCAN+rVV10, optB88-vdW and BEEF-vdW are single points on those. These calculations missed our marks against measured monolayers, as their changes of work function are off by 69 to 87%, mostly too negative, and their energies are unchecked. A second, harder search of 55 random layers found a packing over 0.1 eV lower for 3 of them, by up to 0.3 eV (16%). It moved their changes of work function, which depend strongly on the packing, by about 0.14 eV (12%) on average, and by up to 1.6 eV."], "members": [{"member": "R–COOH → RCOO* + ½ H₂", "rev-vdW-DF2": -0.57, "r²SCAN+rVV10": -0.5, "optB88-vdW": -0.56, "BEEF-vdW": -0.35}, {"member": "R–C≡CH → RCC* + ½ H₂", "rev-vdW-DF2": -1.2, "r²SCAN+rVV10": -1.18, "optB88-vdW": -1.17, "BEEF-vdW": -1.02}, {"member": "R–OH → RO* + ½ H₂", "rev-vdW-DF2": -0.08, "r²SCAN+rVV10": 0.05, "optB88-vdW": -0.03, "BEEF-vdW": 0.16}, {"member": "R–PO(OH)₂ → RPO₃* + H₂", "note": "This layer is overcrowded: in rev-vdW-DF2 that of 3.47 per nm², at -0.21 eV a molecule, is lower even per area.", "rev-vdW-DF2": 0.24, "r²SCAN+rVV10": 0.46, "optB88-vdW": 0.3, "BEEF-vdW": 0.54}, {"member": "R–PO(OH)₂ → RPO₃H* + ½ H₂", "rev-vdW-DF2": -0.67, "r²SCAN+rVV10": -0.62, "optB88-vdW": -0.62, "BEEF-vdW": -0.46}, {"member": "R–SH → RS* + ½ H₂", "rev-vdW-DF2": -0.56, "r²SCAN+rVV10": -0.48, "optB88-vdW": -0.5, "BEEF-vdW": -0.33}, {"member": "R–SO₃H → RSO₃* + ½ H₂", "rev-vdW-DF2": -1.12, "r²SCAN+rVV10": -1.08, "optB88-vdW": -1.1, "BEEF-vdW": -0.9}], "agreement": {"margin": 0.3, "all methods": {"on_each_member's_sign": {"agree": 5, "disagree": 0, "too_close_to_tell": 2}, "on_each_pair's_order": {"agree": 17, "disagree": 0, "too_close_to_tell": 4}}, "r²SCAN+rVV10 against rev-vdW-DF2": {"on_each_member's_sign": {"agree": 5, "disagree": 0, "too_close_to_tell": 2}, "on_each_pair's_order": {"agree": 17, "disagree": 0, "too_close_to_tell": 4}, "mean_difference": 0.0871, "mean_absolute_difference_as_percent_of_the_mean_size": 13.7, "mean_absolute_difference_in_changes_between_members_as_percent_of_their_mean_size": 12.4}, "optB88-vdW against rev-vdW-DF2": {"on_each_member's_sign": {"agree": 5, "disagree": 0, "too_close_to_tell": 2}, "on_each_pair's_order": {"agree": 17, "disagree": 0, "too_close_to_tell": 4}, "mean_difference": 0.04, "mean_absolute_difference_as_percent_of_the_mean_size": 6.3, "mean_absolute_difference_in_changes_between_members_as_percent_of_their_mean_size": 3.8}, "BEEF-vdW against rev-vdW-DF2": {"on_each_member's_sign": {"agree": 5, "disagree": 0, "too_close_to_tell": 2}, "on_each_pair's_order": {"agree": 17, "disagree": 0, "too_close_to_tell": 4}, "mean_difference": 0.229, "mean_absolute_difference_as_percent_of_the_mean_size": 36.0, "mean_absolute_difference_in_changes_between_members_as_percent_of_their_mean_size": 6.6}}}]}